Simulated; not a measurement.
{"reaction": "WCl6 + SiH3 → WCl5 + SiH3Cl", "what": "Abstraction in the gas: SiH3 takes Cl from W.", "about": "One reaction of two uncharged molecules in the gas. The first is a precursor for atomic layer or chemical vapour deposition, a fragment of one or the product of its earlier exchanges, and the other a co-reactant, etchant, by-product or radical that it may meet. Such reactions run where doses overlap, and are only analogues of those on a surface. The reaction was listed by rule, so the same pair may react faster in another way, and its molecules may never have been made. Each is taken as a monomer, though some, such as BH3 and many of Al's, dimerise. Formulas show which atoms are joined, and no multiple bonds.", "method": {"program": "PySCF 2.15.1, in Gaussian basis sets with density fitting. Elements beyond Kr have scalar-relativistic core potentials, and lighter ones no relativity.", "search": "The learned potential OrbMol-v2 searched each molecule's shapes, conformers and spins. It sought the path from random guesses with the bonds half made, and by drawing the free molecules together, and followed each saddle down on both sides. Isomers of one complex are taken to interconvert freely.", "structures": "The lowest few forms of each molecule and the lowest path's saddles were relaxed in ωB97X-D3(BJ), in def2-TZVP with def2-SVP on C and H. So were that path's intermediates, and the reactants' complex and the deepest one where the potential binds them by over 34 kJ/mol, in one whole spin. That functional also gave the harmonic vibrations (by finite differences), the dipoles, the Mayer bond orders and the Hirshfeld charges, whose free atoms are spherical, spin-restricted Hartree–Fock ones.", "energies": "Single points on those structures in def2-TZVPD, with no counterpoise correction. ωB97M-V is the main method, and each molecule has the spin that is lowest in it. Open shells are unrestricted, and so is a singlet saddle, pair's complex or molecule with a partly filled d shell, where ωB97X-D3(BJ) finds that lower. Those states were tested for stability only in that functional, from which the others start. The d⁰ molecules of Cr, Ru and Os were tested too, unless a doubt says otherwise, but are taken as open shells only where all four functionals prefer that by 8 kJ/mol or more, since exact exchange favours it. Other singlet molecules are restricted and untested. r²SCAN has no exact exchange, and usually puts barriers too low. Spin–orbit coupling is left out, but for the levels of free O, OH and halogen atoms, which are from separate first-order PBE0 runs in our DFT code.", "CCSD(T)": "On restricted Hartree–Fock orbitals with a frozen core, in def2-TZVPP, plus MP2's change on going to def2-QZVPP. It isn't extrapolated to a complete basis. Transition metals' outer s and p shells, and the d shells of Ga to Br and In to I, are correlated in these valence bases with no counterpoise correction, which overbinds their saddles and complexes (by up to 26 kJ/mol, or 39%, in a few tests in MP2).", "thermal_terms": "Ideal gases at 1 bar, of rigid rotors with unscaled harmonic vibrations, each in one conformer. The entropy of modes under about 100 cm⁻¹ is damped by Grimme's formula. All the methods share these terms.", "rates": "Transition-state theory from the free reactants over each saddle, with Eckart's tunnelling. That is in series with their meeting, as hard spheres 5 Å across, and with the products' parting, by detailed balance with such a meeting (or for a single product, with its falling apart at kT/h). They're forward rates, in the limit of high pressure, with any complex in a steady state. An error of 10 kJ/mol changes one eightfold at 300 °C. The shared entropies' error can be tenfold too, and isn't in the spread."}, "known_errors": ["Against measurements on small molecules, ωB97M-V missed three of our five marks. Its reaction enthalpies are off by 7 kJ/mol on average (8%) in 27 cases with no transition metal, which passed, and by 20 (24%) in 14 with one, which missed. Its 16 rates of abstraction are off threefold on average, which passed. Its 12 other rates are off twentyfold, and their changes between like cases by 106%, which missed. The worst are its only two of transition metals: Ti(NMe2)4 with NH3 is ten million times too slow, for no known reason, and Fe(CO)4 with H2, which changes spin, 20,000 times too fast. Its 20 activation energies are off by 7 kJ/mol (42%), which missed. In that order CCSD(T), which lacks that Ti case, is off by 6%, 16%, elevenfold, eightfold and 21%. Four more cases have no calculated rate. Nearly all the rates are of silanes and germanes, and none is of Mo, W, Ru, Rh or Ir, nor of an exchange between centres, a silylation, an addition to an oxo or a transfer of O.", "In 47 random cases with a rate, most of them small, a separate search from other random starts gave one over ten times higher in 1 (2%), by 300,000 times, and over ten times lower in 2.", "DFT refines only the potential's lowest saddle for a stage, unless that fails. "], "molecules": {"WCl6": {"spin": "singlet", "reacting_bonds": ["W–Cl 2.27 Å, order 1.17"], "charges_e": ["W +0.57"], "dipole_D": 0.01, "symmetry_number": 24}, "SiH3": {"spin": "doublet", "dipole_D": 0.01, "symmetry_number": 3}, "WCl5": {"spin": "doublet", "charges_e": ["W +0.51"], "dipole_D": 0.77, "symmetry_number": 6}, "SiH3Cl": {"spin": "singlet", "reacting_bonds": ["Si–Cl 2.05 Å, order 1.13"], "charges_e": ["Si +0.34"], "dipole_D": 1.34, "symmetry_number": 3}}, "reaction_enthalpy_at_298_K_kJ_mol": {"ωB97M-V": -270.7, "PW6B95-D3(BJ)": -233.9, "PBE0-D3(BJ)": -227.8, "r²SCAN-D4": -196.8, "CCSD(T)": -242.3, "range": "73.9 kJ/mol, 32% of their mean size", "signs": "agree"}, "of_which_zero_point_kJ_mol": 9.2, "reaction_entropy_at_298_K_J_mol_K": 25.0, "ωB97M-V_reaction_free_energy_at_1_bar_kJ_mol": {"100 °C": -279.9, "200 °C": -282.1, "300 °C": -284.2, "400 °C": -286.2}, "paths": [{"whole_spin": "doublet", "tries": 72, "path": "The lowest found. A lower one may exist.", "stages": [{"no_barrier": "On the potential the free reactants can fall together into the products' complex with no barrier. ωB97X-D3(BJ) single points at 18 places on that approach, from +7 to -299 kJ/mol over those molecules in their lowest spins, show none over 4 kJ/mol, though one between two of them wouldn't show, and that functional and basis tend to bind more than ωB97M-V does."}]}], "rates": {"no_saddle": "The methods enter only by the reaction's free energy, so their agreement says nothing of the rate's error.", "°C": [100, 200, 300, 400], "log10_rate_constant_cm3_per_molecule_and_s": {"hard spheres": [-9.4, -9.3, -9.3, -9.3]}, "ωB97M-V_log10_chance_per_collision": [0.0, 0.0, 0.0, 0.0], "ωB97M-V_limited_at_300_°C_by": "the reactants' meeting, so this is only a ceiling, and the need to line up can make the real rate far lower"}, "doubts": ["An open 5d shell has strong spin–orbit coupling, which is left out, and can move these energies by tens of kJ/mol."], "run_times": ["search over shapes, conformers and spins, with the learned potential OrbMol-v2, 4 runs (4 to 7 atoms): 12 to 28 s each on 4 vCPUs (AMD EPYC).", "ωB97X-D3(BJ) relaxations and vibrations, and single points in four functionals, in PySCF (7 atoms): 543 s on 8 vCPUs (AMD EPYC).", "ωB97X-D3(BJ) relaxations and vibrations, and single points in four functionals, in PySCF, 2 runs (4 to 5 atoms): 22 to 37 s each on 4 vCPUs (AMD EPYC).", "ωB97X-D3(BJ) relaxations and vibrations, and single points in four functionals, in PySCF (6 atoms): 1,793 s on 16 vCPUs (AMD EPYC).", "search for a reaction's path, with the learned potential OrbMol-v2 (11 atoms): 213 s on 16 vCPUs (AMD EPYC).", "ωB97X-D3(BJ) single points along a path, in PySCF (11 atoms): 3,997 s on 16 vCPUs (AMD EPYC).", "CCSD(T) in a triple-zeta basis, and MP2 in that and a quadruple-zeta one, in PySCF, 2 runs (6 to 7 atoms): 1,409 to 5,439 s each on 16 vCPUs (AMD EPYC).", "CCSD(T) in a triple-zeta basis, and MP2 in that and a quadruple-zeta one, in PySCF, 2 runs (4 to 5 atoms): 16 to 24 s each on 4 vCPUs (AMD EPYC)."]}